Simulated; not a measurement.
{"series": "Adsorption of the hydrides of group 15 on Si(100)-(2×1), with one H on each dimer atom, beyond DFT", "what_changes": "the element", "about": "These values are gathered from the members' own records, and the series may have further members that aren't given here. A pair of members is compared in the methods that have both. The methods disagree on it if two put it in opposite orders, each by more than any stated margin, and it's otherwise too close to tell if one is within that margin. Signs are counted likewise. A percentage is null where the mean size is within the margin. Agreement between methods doesn't show that they're right.", "quantities": [{"quantity": "adsorption energy, in eV", "methods_and_checks": ["Plane-wave PAW DFT, with one adsorbate in a periodic slab's cell. A learned potential proposed the poses, r²SCAN+rVV10 relaxed the best, and the other functionals took its lowest structure, which they relaxed again on metals and left as it was elsewhere, so another form may be lower in them. Each value is for the lowest structure found in which the adsorbate stays whole, counted from the clean slab and the free adsorbate, and is negative for binding. A member that reacted in every start, or in effect in its lowest structure, is missing. Reactions weren't searched for and no barrier was calculated, so a member with no remark on a lower product may be only metastable too. Members can also differ in their cell, as each one's coverage shows, and unlike surfaces in their slab's thickness and in how fully they're ended. The methods beyond DFT are single points on r²SCAN+rVV10's structures. The RPA takes the whole slab and PBEsol's orbitals, and rSE adds renormalised single excitations. A CCSD(T)-corrected value is RPA+rSE's on the slab, or failing that r²SCAN+rVV10's, plus CCSD(T)'s difference from it on a capped cluster."], "members": [{"member": "NH3", "note": "0.8 per nm²; no bond to the surface; in r²SCAN+rVV10 its class is unchecked against measurements; in CCSD(T) its class is unchecked against measurements", "CCSD(T)-corrected": -0.25, "RPA+rSE": -0.28, "RPA": -0.18, "r²SCAN+rVV10": -0.26, "rev-vdW-DF2": -0.24, "RPBE-D3": -0.22, "HSE06-D3": -0.27, "ωB97M-V": -0.31}, {"member": "PH3", "note": "0.8 per nm²; no bond to the surface; in r²SCAN+rVV10 its class is unchecked against measurements; in CCSD(T) its class is unchecked against measurements", "CCSD(T)-corrected": -0.24, "RPA+rSE": -0.23, "RPA": -0.16, "r²SCAN+rVV10": -0.2, "rev-vdW-DF2": -0.21, "RPBE-D3": -0.17, "HSE06-D3": -0.32, "ωB97M-V": -0.29}], "agreement": {"margin": 0.05, "all methods": {"on_each_member's_sign": {"agree": 2, "disagree": 0}, "on_each_pair's_order": {"agree": 0, "disagree": 0, "too_close_to_tell": 1}}, "RPA+rSE against CCSD(T)-corrected": {"on_each_member's_sign": {"agree": 2, "disagree": 0}, "on_each_pair's_order": {"agree": 0, "disagree": 0, "too_close_to_tell": 1}, "mean_difference": -0.01, "mean_absolute_difference_as_percent_of_the_mean_size": 8.2, "mean_absolute_difference_in_changes_between_members_as_percent_of_their_mean_size": null}, "RPA against CCSD(T)-corrected": {"on_each_member's_sign": {"agree": 2, "disagree": 0}, "on_each_pair's_order": {"agree": 0, "disagree": 0, "too_close_to_tell": 1}, "mean_difference": 0.075, "mean_absolute_difference_as_percent_of_the_mean_size": 30.6, "mean_absolute_difference_in_changes_between_members_as_percent_of_their_mean_size": null}, "r²SCAN+rVV10 against CCSD(T)-corrected": {"on_each_member's_sign": {"agree": 2, "disagree": 0}, "on_each_pair's_order": {"agree": 0, "disagree": 0, "too_close_to_tell": 1}, "mean_difference": 0.015, "mean_absolute_difference_as_percent_of_the_mean_size": 10.2, "mean_absolute_difference_in_changes_between_members_as_percent_of_their_mean_size": null}, "rev-vdW-DF2 against CCSD(T)-corrected": {"on_each_member's_sign": {"agree": 2, "disagree": 0}, "on_each_pair's_order": {"agree": 0, "disagree": 0, "too_close_to_tell": 1}, "mean_difference": 0.02, "mean_absolute_difference_as_percent_of_the_mean_size": 8.2, "mean_absolute_difference_in_changes_between_members_as_percent_of_their_mean_size": null}, "RPBE-D3 against CCSD(T)-corrected": {"on_each_member's_sign": {"agree": 2, "disagree": 0}, "on_each_pair's_order": {"agree": 0, "disagree": 0, "too_close_to_tell": 1}, "mean_difference": 0.05, "mean_absolute_difference_as_percent_of_the_mean_size": 20.4, "mean_absolute_difference_in_changes_between_members_as_percent_of_their_mean_size": null}, "HSE06-D3 against CCSD(T)-corrected": {"on_each_member's_sign": {"agree": 2, "disagree": 0}, "on_each_pair's_order": {"agree": 0, "disagree": 0, "too_close_to_tell": 1}, "mean_difference": -0.05, "mean_absolute_difference_as_percent_of_the_mean_size": 20.4, "mean_absolute_difference_in_changes_between_members_as_percent_of_their_mean_size": null}, "ωB97M-V against CCSD(T)-corrected": {"on_each_member's_sign": {"agree": 2, "disagree": 0}, "on_each_pair's_order": {"agree": 0, "disagree": 0, "too_close_to_tell": 1}, "mean_difference": -0.055, "mean_absolute_difference_as_percent_of_the_mean_size": 22.4, "mean_absolute_difference_in_changes_between_members_as_percent_of_their_mean_size": null}}}]}